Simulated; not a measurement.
{"formula": "Ba2Pt9Ga16", "space_group": "Immm", "property": "electric field gradients and quadrupole couplings", "method": {"name": "r²SCAN", "program": "dft", "known_error": "In our tests on 74 crystals, 83 quadrupole couplings of various elements lay typically 10% from the measured ones, and within 25% four times in five, though small ones can be far off."}, "notes": ["Spin–orbit coupling is left out, which can move the gradients at and beside Pt. In our tests it moved some heavy elements' by next to nothing, and Bi's in Bi₂Se₃ by over half."], "caution": "Some of these results are doubtful; see the notes after them.", "structure": {"cell": {"a": 4.143, "b": 12.634, "c": 18.435}, "sites": [["Ba", "4i", 0, 0, 0.2255], ["Pt", "2a", 0, 0, 0], ["Pt", "4h", 0, 0.2324, 0.5], ["Pt", "4j", 0.5, 0, 0.3781], ["Pt", "8l", 0, 0.3057, 0.3448], ["Ga", "4g", 0, 0.3896, 0], ["Ga", "4j", 0.5, 0, 0.0846], ["Ga", "8l", 0, 0.1159, 0.3902], ["Ga", "8l", 0, 0.1704, 0.0745], ["Ga", "8l", 0, 0.3047, 0.2059]], "relaxed_in": "r²SCAN", "starting_structure": "a guess, made by putting other elements into another crystal's structure, and relaxing or resizing it with learned potentials"}, "values": {"sites": null}, "ground_state": {"method": "r²SCAN", "program": "dft", "energy_above_hull_meV_per_atom": 5, "magnetic_order": "none"}, "notes_on_the_results": {"notes": ["The gradients are for atoms at rest. Vzz is the tensor's principal value of largest size, in 10²¹ V/m², and η its asymmetry. A site's number counts its element's sites in the structure's order. None is given as a value, since a gradient at Pt didn't settle.", "The gradient at Pt1 didn't settle, since its Vzz of about −6.59 changes by 2.13 on a coarser mesh of k-points.", "At Pt2, Vzz = −11.8 along c and η = 0.57. A coarser mesh of k-points changes it by 6%.", "At Pt3, Vzz = +6.89 along c and η = 0.65. A coarser mesh of k-points changes it by 16%.", "At Pt4, Vzz = −3.62 towards a neighbouring Ga and η = 0.73. A coarser mesh of k-points changes it by 9%.", "By Löwdin's projections, Pt2's d orbitals hold 9.00 electrons, and dxy + dx²−y² − (dxz + dyz)/2 − dz² is +0.03, with z along the axis of Vzz; Pt3's d orbitals hold 8.99 electrons, and dxy + dx²−y² − (dxz + dyz)/2 − dz² is −0.06, with z along the axis of Vzz; Pt4's d orbitals hold 8.98 electrons, and dxy + dx²−y² − (dxz + dyz)/2 − dz² is +0.02, with z along the axis of Vzz. These counts move charge from anions to cations, so they compare only between sites with like neighbours, and to about 0.03 electron. A positive imbalance makes Vzz more positive, but uneven p orbitals, which aren't counted, often outweigh it.", "Vzz at other sites: Ba −3.89, Ga1 +1.76, Ga2 +4.10, Ga3 +4.99 (with η = 0.97, so of unsure sign), Ga4 +6.83, Ga5 −4.30.", "At another element's site that isn't called unsure, a coarser mesh of k-points may change the gradient by up to a quarter, or by 0.04 × 10²¹ V/m² where it is small."]}, "run_times": {"this_property": ["r²SCAN single point with electric field gradients, 2 runs (27 atoms, 800 eV cutoff): 1.7 min (144 k-points) and 3.4 min (216 k-points) on 16 vCPUs (Intel Xeon).", "r²SCAN single point (27 atoms, 192 k-points): 69 s on 16 vCPUs (Intel Xeon).", "Together these used 1.7 vCPU-hours."]}}